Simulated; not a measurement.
{"series": "Wet etching by H₂PO₄⁻, with 3 further water molecules: Si–N(SiH₃)₂, with NH₂ or F on the centre", "what_changes": "the number of F groups on the centre", "about": "These values are gathered from the members' own records, and the series may have further members that aren't given here. A pair of members is compared in the methods that have both. The methods disagree on it if two put it in opposite orders, each by more than any stated margin, and it's otherwise too close to tell if one is within that margin. Signs are counted likewise. A percentage is null where the mean size is within the margin. Agreement between methods doesn't show that they're right.", "quantities": [{"quantity": "the free-energy barrier at 25 °C, in kJ/mol, as the largest rise from the separate reactants, their complex or an intermediate", "methods_and_checks": ["Each cluster is a free molecule, whose name gives the bond that breaks after a dash, or as atoms 1 and 2 of its SMILES, and one step's rate isn't a film's etch rate. The functionals' values are def2-TZVPD single points by PySCF 2.15.1, in SMD water unless another continuum is named, on B3LYP-D4's structures, which a learned potential proposed, and with B3LYP-D4's vibrations. Any CCSD(T) is Psi4 1.11's DLPNO, with MP2's correction to the basis limit and ωB97M-V's solvation. The separate reactants are the cluster alone, and the etchant with its waters, each at 1 mol/L but for water, which is pure. Every method's barrier is along the path whose top is the lowest found by ωB97M-V, though it may start from a minimum beside that path, and every method's highest free energy is on that same path, which needn't be the lowest by the other methods. These calculations missed their check against measurements. ωB97M-V's barriers are 13 kJ/mol (17%) off on average for molecules in water, and order 49 of 53 clearly different pairs rightly, but its differences are about as far off as the measured ones are large. Against films' etch rates it's 27 kJ/mol (30%) off for Si, Ge and their compounds, and 44 (54%) too low for metals' oxides. It orders only 24 of 35 clear pairs of films rightly, and wrongly makes nitride faster than silica in dilute HF, and Ge slower than Si in H₂O₂."]}, {"quantity": "the path's highest free energy above the separate reactants at 25 °C, in kJ/mol", "methods_and_checks": ["Each cluster is a free molecule, whose name gives the bond that breaks after a dash, or as atoms 1 and 2 of its SMILES, and one step's rate isn't a film's etch rate. The functionals' values are def2-TZVPD single points by PySCF 2.15.1, in SMD water unless another continuum is named, on B3LYP-D4's structures, which a learned potential proposed, and with B3LYP-D4's vibrations. Any CCSD(T) is Psi4 1.11's DLPNO, with MP2's correction to the basis limit and ωB97M-V's solvation. The separate reactants are the cluster alone, and the etchant with its waters, each at 1 mol/L but for water, which is pure. Every method's barrier is along the path whose top is the lowest found by ωB97M-V, though it may start from a minimum beside that path, and every method's highest free energy is on that same path, which needn't be the lowest by the other methods. These calculations missed their check against measurements. ωB97M-V's barriers are 13 kJ/mol (17%) off on average for molecules in water, and order 49 of 53 clearly different pairs rightly, but its differences are about as far off as the measured ones are large. Against films' etch rates it's 27 kJ/mol (30%) off for Si, Ge and their compounds, and 44 (54%) too low for metals' oxides. It orders only 24 of 35 clear pairs of films rightly, and wrongly makes nitride faster than silica in dilute HF, and Ge slower than Si in H₂O₂."], "members": [{"member": "Si(NH₂)₃–N(SiH₃)₂", "ωB97M-V": 38.5, "PBE0-D3(BJ)": 39.1, "r²SCAN-D4": 37.0, "LC-ωPBE-D3(BJ)": 32.6, "ωB97M-V in C-PCM": 50.8}, {"member": "Si(NH₂)₂F–N(SiH₃)₂", "ωB97M-V": 32.3, "PBE0-D3(BJ)": 30.1, "r²SCAN-D4": 28.2, "LC-ωPBE-D3(BJ)": 28.0, "ωB97M-V in C-PCM": 33.9}, {"member": "Si(NH₂)F₂–N(SiH₃)₂", "ωB97M-V": 30.0, "PBE0-D3(BJ)": 30.1, "r²SCAN-D4": 26.6, "LC-ωPBE-D3(BJ)": 31.7, "ωB97M-V in C-PCM": 30.8}, {"member": "SiF₃–N(SiH₃)₂", "ωB97M-V": 34.1, "PBE0-D3(BJ)": 40.5, "r²SCAN-D4": 34.7, "LC-ωPBE-D3(BJ)": 35.3}]}]}